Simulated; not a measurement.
{"property": "segregation of a dopant, solute or vacancy to a planar fault", "host": "GaSb", "host_structure": "zinc-blende", "fault": "intrinsic stacking fault on (1 1 1)", "guest": "Bi on a site of Sb, neutral", "series": ["Guests on sites of Sb at the intrinsic stacking fault on (1 1 1) in zinc-blende GaSb"], "definition": "A segregation energy is that of the cell with the guest at a site, less that with it at the reference, 13.7 Å from the fault's middle. A negative one means that the fault binds the guest. The record is for this charge alone, which needn't be the stable one.", "method": "r²SCAN, with plane waves and PAW, in a fixed periodic cell of 192 sites, in which the faults lie 28 Å apart and the guest 15.0 Å from its images. The learned potential PET-MAD, which knows no charge, relaxed 20 starts, with the guest or its neighbours pushed off each site. r²SCAN relaxed every atom, from each ideal site, shaken and without symmetry. The plane waves faded out smoothly about a cutoff of 360 eV, with Gaussian smearing of 0.01 eV, and energies are taken to zero width. The k-mesh was 2×2×1, shifted off Γ. The DFT code's search for lower electronic states ran on each final structure, and included magnetic ones. HSE06 and PBEsol repeated the main sites as single points on r²SCAN's structures, at 300 and 300 eV. The structures were scaled by 0.997 for PBEsol, which brings the pure host to that functional's own volume. There is no spin–orbit coupling, and no vibration or temperature. Neighbours are listed out to 3.24 Å, or to 1.22 times the nearest one's distance if that is more.", "known_errors": "No segregation energy has been checked against a measurement. Wider or longer cells moved ten guests' energies by 0.003 eV (3%) on average, and at most by 0.019. A search with about three times the starts, and harder shakes, changed one of 32 cases drawn at random by over 0.01 eV: an interstitial H, by 0.08. None of those guests had a lone pair.", "segregation_energy_on_the_site_nearest_the_fault's_middle_eV": {"r2SCAN": -0.005, "HSE06": -0.004, "PBEsol": -0.003}, "agreement": "Every method is within 0.01 of zero.", "lowest_site_near_the_fault": {"height_ang": 3.12, "segregation_energy_eV": {"r2SCAN": -0.009, "HSE06": -0.007, "PBEsol": -0.007}}, "sites": [{"height_ang": -0.45, "segregation_energy_eV": {"r2SCAN": -0.005, "HSE06": -0.004, "PBEsol": -0.003}, "r2SCAN": {"without_the_guest": {"stacking": "hexagonal", "neighbours_ang": "3 Ga at 2.658, 1 Ga at 2.670", "bader_charge_e": -0.39}, "neighbours_ang": "3 Ga at 2.720, 1 Ga at 2.731", "move_off_the_site_ang": 0.01, "bader_charge_e": -0.3, "gap_on_a_mesh_that_misses_the_band_edges_eV": 1.05}}, {"height_ang": 3.12, "segregation_energy_eV": {"r2SCAN": -0.009, "HSE06": -0.007, "PBEsol": -0.007}, "r2SCAN": {"without_the_guest": {"stacking": "hexagonal", "neighbours_ang": "3 Ga at 2.656, 1 Ga at 2.669", "bader_charge_e": -0.38}, "neighbours_ang": "3 Ga at 2.718, 1 Ga at 2.729", "move_off_the_site_ang": 0.0, "bader_charge_e": -0.3, "gap_on_a_mesh_that_misses_the_band_edges_eV": 1.04}}, {"height_ang": -4.0, "segregation_energy_eV": {"r2SCAN": 0.004}, "r2SCAN": {"without_the_guest": {"stacking": "cubic", "neighbours_ang": "4 Ga at 2.656", "bader_charge_e": -0.38}, "neighbours_ang": "4 Ga at 2.717", "move_off_the_site_ang": 0.0, "bader_charge_e": -0.3, "gap_on_a_mesh_that_misses_the_band_edges_eV": 1.04}}, {"height_ang": -11.08, "segregation_energy_eV": {"r2SCAN": 0.0}, "r2SCAN": {"without_the_guest": {"stacking": "cubic", "neighbours_ang": "4 Ga at 2.655", "bader_charge_e": -0.38}, "neighbours_ang": "4 Ga at 2.716", "move_off_the_site_ang": 0.0, "bader_charge_e": -0.3, "gap_on_a_mesh_that_misses_the_band_edges_eV": 1.05}}, {"height_ang": 13.74, "role": "the reference", "stands_at_eV": 0.0, "r2SCAN": {"without_the_guest": {"stacking": "cubic", "neighbours_ang": "4 Ga at 2.655", "bader_charge_e": -0.38}, "neighbours_ang": "4 Ga at 2.716", "move_off_the_site_ang": 0.0, "bader_charge_e": -0.3, "gap_on_a_mesh_that_misses_the_band_edges_eV": 1.05}}], "change_in_the_fault's_energy_for_each_percent_of_those_sites_mJ_per_m2": {"about": "It's an estimate for dilute guests spread at random, with no segregation. One part sums the energies on the 3 atomic planes of Sb nearest the fault, and is uncertain by about 0.1, from the reference alone. The other is from the clean fault's energies in the DFT code under biaxial strains of ±2%, as each per cent changes the lattice by +0.034%, taken as alike along all axes.", "r2SCAN": 0.1, "its_parts": {"from_the_sites": -0.1, "from_the_lattice": 0.2}}, "relaxation_volume_at_the_reference_from_the_cell's_pressure_r2SCAN_ang3": 5.9, "clean_fault_r2SCAN": {"energy_mJ_per_m2": 48.8, "expansion_along_the_normal_ang": 0.031, "volume_for_each_site_ang3": 28.86}, "perfect_crystal_r2SCAN": {"space_group": "F-43m (216)", "unstrained_cell_to_which_the_indices_refer": {"a_ang": 6.132, "b_ang": 6.132, "c_ang": 6.132, "alpha": 90.0, "beta": 90.0, "gamma": 90.0}, "bulk_modulus_at_fixed_shape_and_sites_GPa": 54, "unstrained_gap_eV": 0.42}, "structures_r2SCAN": {"about": "The atoms are those nearest the guest, in Å from it, with z along the fault's normal.", "cell_ang": [[13.009, -7.511, 0.0], [0.0, 15.021, 0.0], [0.0, 0.0, 28.356]], "at_a_height_of_-0.45_ang": ["Bi 0.000 0.000 0.000", "Ga 2.216 1.279 0.918", "Ga 0.000 -2.560 0.918", "Ga -2.217 1.280 0.918", "Ga 0.001 0.001 -2.731", "Sb -2.175 -3.770 0.006", "Sb -4.352 0.001 0.006", "Sb -2.176 3.769 0.006", "Sb 2.178 3.769 0.006", "Sb 4.353 0.001 0.006", "Sb 2.176 -3.770 0.006", "Sb 2.178 1.257 -3.568", "Sb 0.001 -2.514 -3.568", "Sb -2.177 1.258 -3.568", "Sb 0.002 -2.513 3.581", "Sb -2.175 1.258 3.581", "Sb 2.179 1.258 3.581", "Ga 0.003 0.001 4.447"], "at_the_reference": ["Bi 0.000 0.000 0.000", "Ga -2.217 -1.280 0.905", "Ga 0.001 2.561 0.905", "Ga 2.218 -1.280 0.904", "Ga 0.001 0.000 -2.717", "Sb -4.351 0.000 -0.001", "Sb -2.175 3.769 -0.001", "Sb -2.176 -1.257 3.554", "Sb -2.175 -3.769 -0.001", "Sb 2.177 -3.769 -0.001", "Sb 0.000 2.513 3.554", "Sb 2.177 3.769 -0.001", "Sb 2.177 -1.256 3.554", "Sb 4.353 0.000 -0.001", "Sb -2.176 1.257 -3.555", "Sb 2.178 1.257 -3.555", "Sb 0.001 -2.513 -3.555"]}, "run_times": ["r²SCAN relaxation of the perfect crystal, in the DFT code (2 atoms): 9 s on 8 vCPUs (AMD EPYC).", "r²SCAN relaxation of a fault, with single points of it and of the perfect crystal, in the DFT code (16 atoms): 70 s on 16 vCPUs (AMD EPYC).", "a search of a guest's sites and forms on the learned potential PET-MAD (192 atoms): 98 s on 16 vCPUs (AMD EPYC).", "r²SCAN runs of the wide cell without a guest, in the DFT code, 2 runs (192 atoms): 64 to 234 s each on 16 vCPUs (AMD EPYC, AMD EPYC 9755).", "r²SCAN relaxation and single point of a guest at one site, in the DFT code, 5 runs (192 atoms): 715 to 1,424 s each on 16 vCPUs (Intel Xeon).", "HSE06 single points on r²SCAN's structures, in the DFT code (192 atoms): 80 s on one H100.", "PBEsol search for the perfect crystal's volume, in the DFT code (2 atoms): 5 s on 8 vCPUs (AMD EPYC).", "PBEsol single points on r²SCAN's structures, in the DFT code, 3 runs (192 atoms): 507 to 692 s each on 16 vCPUs (AMD EPYC 9755, Intel Xeon 6975P-C)."]}